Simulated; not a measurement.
{"formula": "KY2OsO6", "space_group": "P2_1/c", "property": "Bader charges", "method": {"name": "r²SCAN, with Bader's analysis of the density", "program": "our DFT code", "known_error": "In our tests on over 100 crystals, our DFT code's and VASP's mean charges of an element differed by 0.01 e in the median, and by about 0.3 e at most, in perchlorates, where our DFT code's match a calculation with all the electrons."}, "notes": ["A Bader charge is not an oxidation state: in a salt it's usually smaller, and in an alloy it also counts how the atoms share the space.", "Our own script averages the atoms' charges, and gives any maximum of the density on a bond between two like atoms of a non-metal or metalloid to those atoms.", "The values leave out spin–orbit coupling.", "The remaining notes are on the crystal's structure and ground state.", "With spin–orbit coupling a gap in r²SCAN is usually too narrow, so it needn't be nearer the real one than the gap without.", "The magnetic orders were compared without spin–orbit coupling, which is strong on Os, and can change which is lowest.", "r²SCAN can choose the wrong magnetic order, or give one to a crystal that really has none."], "caution": "The crystal's structure or ground state is in some doubt; see the notes after the results.", "values": {"mean_charges_e": {"K": 0.81, "Y": 2.24, "Os": 2.34, "O": -1.27}, "mean_basin_volumes_Å3": {"K": 16.5, "Y": 13.4, "Os": 10.9, "O": 14.2}}, "structure": {"cell": {"a": 5.529, "b": 5.715, "c": 10.603, "beta": 123.68}, "sites": [["K", "2a", 0, 0, 0], ["Y", "4e", 0.212, 0.0626, 0.7498], ["Os", "2d", 0.5, 0, 0.5], ["O", "4e", 0.1495, 0.184, 0.4101], ["O", "4e", 0.2407, 0.7311, 0.3927], ["O", "4e", 0.494, 0.0926, 0.3149]], "relaxed_in": "r²SCAN", "starting_structure": "a guess, made by putting other elements into a known structure and scaling its cell"}, "ground_state": {"method": "r²SCAN", "program": "our DFT code", "energy_above_hull_meV_per_atom": 127, "magnetic_order": "antiferromagnetic"}, "notes_on_the_results": {"notes": ["The remaining notes are on the crystal's structure and ground state.", "The crystal's relaxation moved far from the starting structure.", "Started from a learned potential's guess instead, DFT relaxes the crystal into another form, with space group Pmn2_1 and 14.28 Å³ per atom, which is 49 meV per atom lower, and which the energy above the hull doesn't count.", "Without a U, the gap in r²SCAN of a compound with moments on an open d shell can be several times too narrow."]}, "run_times": {"this_property": ["Our DFT code, r²SCAN single point with Bader charges (20 atoms, 150 k-points, spin-polarised): 50 s on 16 vCPUs (Intel Xeon)."]}}